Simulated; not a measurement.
{"material": "I4₁/amd YSi₂(001) on P6₃/mmc LaSeF(10-10)", "family": "metals on semiconductors and insulators", "design": {"substrate": "LaSeF", "film": "YSi2", "fit": 1}, "method": "One abrupt interface between two stoichiometric slabs in vacuum, at 0 K, with the film strained to the substrate. Indices are on the axes of each space group's standard setting. Each crystal was relaxed beforehand in r²SCAN+rVV10 in VASP. The learned potential PET-MAD ranked its faces and endings, and with D3 chose the arrangement, and but for magnetic metals and some other magnets set the film's thinning and inner displacements and each slab's far face, which DFT holds as they are. r²SCAN+rVV10 in our DFT code (PAW, 480 eV, dipole correction) relaxed up to 6 Å on each side of the interface, and the same atoms of each slab alone, for up to three pairs of endings. The values are those of the pair with the highest work of separation less the cost of its two cuts, which is the potential's less what the bare slabs gain in DFT. Band edges are those of the unstrained bulk crystals in HSE06, plus any spin–orbit shift from r²SCAN in VASP, lined up by the atoms' potentials in each slab's middle, and followed to the interface along any field there.", "check_against_measurements": {"summary": "The barriers were compared with published measurements on 249 pairs, whatever face was measured and with a pair's two barriers related by its measured gap, and were 0.45 eV off for electrons and 0.53 for holes (root mean square), with the largest misses on wide gaps. Their differences between two substrates under one metal beat predicting none, though for electrons only narrowly without the gaps of over 5 eV, but those between two metals on one substrate didn't: they were 0.44 eV off against 0.38, though 70% of those measured at 0.2 eV or more had the right sign. The works were compared with those of 62 pairs, mostly from liquid drops on ceramics or glass and then raised by 28% (the median by which the solid metals' calculated surface energies exceed their liquids' measured surface tensions), and were 0.76 J/m² too high on average, most of all on nitrides, SiC and diamond, and their differences were worse than predicting none (1.04 against 0.54 J/m²). The dipole is unchecked. Where two metals' barriers were calculated to differ by 0.65 eV or more, the measured difference was typically a third of that, so a ranking of metals is the calculation's, and may not hold in real contacts. The 25 electron barriers that were calculated at 0.6 eV or less, with 1.5 eV or more for holes, were 0.5 eV too low on average. About a fifth of the library was added after this comparison: most of its magnets, ordered alloys and semimetals, every crystal of over 24 atoms, and those with Pr, Nd or a noble gas. Eleven electron barriers with those metals, seven of them Cr's, were then 0.77 eV off, or 0.43 without Cr on BN, which was 2.2 eV too low. Three more were stopped unfinished.", "properties": {"electron barrier": {"bar": "missed, with an error in a change of substrate of 0.63 eV, against a bar of 0.40 and 1.31 for predicting no change", "least_change_taken_as_resolved": "0.65 eV"}, "hole barrier": {"bar": "missed, with an error in a change of substrate of 0.80 eV, against a bar of 0.40 and 1.71 for predicting no change", "least_change_taken_as_resolved": "0.8 eV"}}, "failed": {"a barrier's change between two metals on one substrate": "an error of 0.44 eV, against a bar of 0.40 and 0.38 for predicting no change", "work of separation": "an error in a change of 1.04 J/m², against a bar of 0.45 and 0.54 for predicting no change"}}, "known_limit": "Against measurements of liquid metals on crystals with a gap, this method's works of separation did worse than predicting no change. They are those of ideal, clean faces, and can be many times the measured ones, above all on diamond, SiC and nitrides.", "warnings": ["Nothing tests how far the two crystals would react in time, or whether this interface could be grown. Other faces, endings or oxygen contents can give very different values."], "substrate": {"formula": "LaSeF", "space_group": "P6_3/mmc", "lattice_lengths_A": [4.205, 4.205, 8.193], "face": "(10-10)", "cells_in_the_ending": 1, "outer_planes_before_relaxing": "F, La at 1.2 Å, Se₂ at 2.4 Å", "on_the_relaxed_bare_face": "each element's outermost atom lies at a depth of 0.0 Å for F, 1.2 Å for La and 2.3 Å for Se", "hse06_gap_eV": 2.45, "r2scan_rvv10_gap_without_spin_orbit_coupling_eV": 2.08, "spin_orbit_coupling_included": true, "bare_ionisation_energy_eV": 5.48, "bare_electron_affinity_eV": 3.03}, "film": {"formula": "YSi2", "space_group": "I4_1/amd", "lattice_lengths_A": [3.953, 3.953, 14.593], "face": "(001)", "cells_in_the_ending": 1, "outer_planes_before_relaxing": "Si, Y at 1.2 Å, Si at 2.4 Å", "on_the_relaxed_bare_face": "each element's outermost atom lies at a depth of 0.0 Å for Si and 1.1 Å for Y", "note": "The lattice lengths are the unstrained crystal's, and the bare levels the strained film's.", "bare_work_function_eV": 4.5}, "fit": "9 cells of YSi₂(001) on 4 of LaSeF(10-10), with [100] along [2-42-3], in 137.8 Å² and 228 atoms; the film is strained by +0.3% and −2.3% in the plane and +1.5% along its normal", "values": {"electron_barrier_eV": 0.62, "hole_barrier_eV": 1.83, "work_of_separation_J_per_m2": 0.34, "shortest_distance_across_A": 2.23, "interface_dipole_eV": 0.85}, "standard_errors": {}, "definitions": {"electron_barrier_eV": "The substrate's conduction edge less the Fermi level.", "hole_barrier_eV": "The Fermi level less the substrate's valence edge.", "work_of_separation_J_per_m2": "The energy to part the interface into two relaxed slabs, with the film still strained.", "shortest_distance_across_A": "The shortest distance between an atom of the substrate and one of the film.", "interface_dipole_eV": "How far joining raises the film's levels against the substrate's, from where a common vacuum level puts them."}, "search": ["the learned potential PET-MAD, with D3's dispersion, relaxed 32 placings, and has a work of separation of 0.35 J/m² for this one", "LaSeF ends, before relaxing and in one cell of its face, in F, La at 1.2 Å, Se₂ at 2.4 Å", "YSi₂ ends, before relaxing and in one cell of its face, in Si, Y at 1.2 Å, Si at 2.4 Å"], "other_endings": [], "bonding": "shortest distance across 2.23 Å (Si–F, the film's atom first); contacts within 1.17 times their covalent radii and 0.7 Å of both atoms' shortest: Y–F 1.5 per nm² at 2.25 Å, Si–La 0.7 per nm² at 3.18 Å, Y–La 0.7 per nm² at 4.59 Å", "structure": {"cell_A": [[8.411, 8.193, 0.0], [-8.411, 8.193, 0.0], [0.0, 0.0, 48.0]], "symbols": "F La Se Se La F La F Se Se La F La F Se Se La F La F Se Se La F La F Se Se La F F La Se Se La F La F Se Se La F La F Se Se La F La F Se Se La F La F Se Se La F F La Se Se La F La F Se Se La F La F Se Se La F La F Se Se La F La F Se Se La F F La Se Se La F La F Se Se La F La F Se Se La F La F Se Se La F La F Se Se La F Si Y Si Si Y Si Si Y Si Si Y Si Si Y Si Si Y Si Si Y Si Si Y Si Si Y Si Si Y Si Si Y Si Si Y Si Si Y Si Si Y Si Si Y Si Si Y Si Si Y Si Si Y Si Si Y Si Si Y Si Si Y Si Si Y Si Si Y Si Si Y Si Si Y Si Si Y Si Si Y Si Si Y Si Si Y Si Si Y Si Si Y Si Si Y Si Si Y Si Si Y Si Si Y Si Si Y Si", "substrate_atoms": 120, "positions_from_the_learned_potential_A": [[0.0, 10.24, 6.85], [-2.1, 10.24, 8.06], [0.0, 8.16, 9.22], [0.0, 12.32, 9.22], [-2.1, 14.34, 10.41], [-2.1, 10.24, 10.42], [-4.2, 10.24, 11.63], [4.21, 6.14, 11.66], [-2.11, 8.19, 12.85], [-2.11, 12.29, 12.85], [-0.0, 14.34, 14.07], [-0.0, 10.24, 14.07], [-2.1, 10.24, 15.28], [-2.1, 14.34, 15.28], [-0.0, 8.19, 16.5], [-0.0, 12.29, 16.5], [6.31, 6.14, 17.71], [-2.1, 10.24, 17.71], [-4.21, 10.24, 18.92], [4.21, 6.14, 18.92], [-2.11, 8.21, 20.16], [-2.11, 12.27, 20.16], [-0.01, 14.34, 21.31], [-0.0, 10.21, 21.39], [-2.1, 10.25, 22.59], [6.3, 6.15, 22.51], [-4.22, 8.22, 23.79], [4.18, 4.11, 23.88], [-2.04, 14.34, 24.87], [4.66, 6.13, 26.43], [-4.21, 10.24, 6.85], [-6.31, 10.24, 8.06], [-4.2, 8.16, 9.22], [4.21, 4.13, 9.22], [2.1, 6.14, 10.41], [-6.31, 10.24, 10.42], [0.0, 2.05, 11.63], [0.0, 6.14, 11.66], [-6.31, 8.19, 12.85], [2.1, 4.1, 12.85], [4.21, 6.14, 14.07], [-4.21, 10.24, 14.07], [-6.31, 10.24, 15.28], [2.1, 6.14, 15.28], [-4.21, 8.19, 16.5], [4.21, 4.1, 16.5], [2.1, 6.14, 17.71], [2.1, 2.05, 17.71], [0.0, 2.05, 18.92], [0.0, 6.14, 18.92], [-6.31, 8.22, 20.15], [2.1, 4.09, 20.17], [4.18, 6.15, 21.35], [-4.2, 10.27, 21.39], [2.1, 2.08, 22.6], [2.1, 6.15, 22.6], [0.01, 0.03, 23.78], [0.0, 4.11, 23.88], [2.08, 6.14, 24.98], [-0.42, 6.15, 26.41], [4.21, 10.24, 6.85], [2.1, 10.24, 8.06], [4.21, 8.16, 9.22], [-4.2, 4.13, 9.22], [2.1, 14.34, 10.41], [2.1, 10.24, 10.42], [0.0, 10.24, 11.63], [0.0, 14.34, 11.66], [2.1, 8.19, 12.85], [2.1, 12.29, 12.85], [-4.21, 6.14, 14.07], [4.21, 10.24, 14.07], [2.1, 10.24, 15.28], [-6.31, 6.14, 15.28], [4.21, 8.19, 16.5], [4.21, 12.29, 16.5], [2.1, 14.34, 17.71], [2.1, 10.24, 17.71], [0.0, 10.24, 18.92], [0.0, 14.34, 18.92], [2.1, 8.2, 20.16], [2.1, 12.26, 20.15], [-4.2, 6.15, 21.31], [4.21, 10.2, 21.39], [2.1, 10.21, 22.6], [2.1, 14.34, 22.5], [0.0, 8.18, 23.88], [0.01, 12.26, 23.78], [2.1, 14.34, 24.83], [0.1, 14.34, 26.16], [0.0, 2.05, 6.85], [6.31, 10.24, 8.06], [0.0, 16.35, 9.22], [0.0, 4.13, 9.22], [-2.1, 6.14, 10.41], [6.31, 10.24, 10.42], [4.21, 10.24, 11.63], [-4.2, 6.14, 11.66], [6.3, 8.19, 12.85], [-2.11, 4.1, 12.85], [-0.0, 6.14, 14.07], [-0.0, 2.05, 14.07], [-2.1, 2.05, 15.28], [-2.1, 6.14, 15.28], [8.41, 8.19, 16.5], [-0.0, 4.1, 16.5], [-2.1, 6.14, 17.71], [6.31, 10.24, 17.71], [4.21, 10.24, 18.92], [-4.21, 6.14, 18.92], [6.3, 8.21, 20.16], [-2.11, 4.08, 20.16], [0.01, 6.15, 21.35], [-0.0, 2.08, 21.39], [-2.1, 2.05, 22.59], [-2.1, 6.15, 22.52], [4.18, 8.18, 23.89], [4.19, 12.26, 23.78], [-2.18, 6.14, 24.87], [-4.31, 6.14, 26.17], [0.72, 12.96, 41.15], [-7.69, 7.5, 40.04], [0.72, 12.96, 38.85], [-6.29, 6.13, 37.58], [-0.68, 14.33, 36.38], [-6.29, 6.14, 35.26], [0.72, 15.69, 33.97], [0.71, 12.96, 32.85], [0.69, 15.69, 31.66], [-0.77, 14.35, 30.41], [2.12, 14.32, 29.42], [-3.68, 6.14, 28.03], [-4.89, 7.49, 41.15], [-4.89, 10.23, 40.04], [-4.89, 7.5, 38.85], [-3.48, 8.87, 37.58], [-6.29, 8.87, 36.38], [-3.48, 8.87, 35.26], [-4.89, 10.22, 33.97], [-4.88, 7.5, 32.85], [-4.88, 10.24, 31.64], [-6.31, 8.88, 30.38], [-3.47, 8.81, 29.27], [-0.69, 8.99, 28.06], [-2.09, 10.22, 41.15], [-2.08, 12.96, 40.04], [-2.09, 10.23, 38.85], [-0.68, 11.6, 37.58], [-3.48, 11.6, 36.38], [-0.68, 11.6, 35.26], [-2.09, 12.96, 33.97], [-2.09, 10.23, 32.84], [-2.14, 12.98, 31.66], [-3.54, 11.66, 30.35], [-0.71, 11.64, 29.27], [2.09, 11.67, 28.08], [3.52, 10.22, 41.15], [-4.89, 4.77, 40.04], [3.52, 10.23, 38.85], [-3.48, 3.4, 37.58], [2.12, 11.6, 36.38], [-3.48, 3.4, 35.26], [3.52, 12.96, 33.97], [3.52, 10.22, 32.83], [-4.85, 4.76, 31.66], [2.13, 11.58, 30.39], [-3.49, 3.44, 29.21], [-0.71, 3.28, 28.03], [-2.09, 4.76, 41.15], [-2.08, 7.5, 40.04], [-2.09, 4.77, 38.85], [-0.68, 6.13, 37.58], [-3.48, 6.14, 36.38], [-0.68, 6.14, 35.26], [-2.09, 7.49, 33.97], [-2.08, 4.76, 32.87], [-2.04, 7.47, 31.66], [-3.41, 6.11, 30.41], [-0.76, 6.12, 28.65], [2.12, 6.13, 28.14], [0.72, 7.49, 41.15], [0.72, 10.23, 40.04], [0.72, 7.5, 38.85], [2.12, 8.87, 37.58], [-0.68, 8.87, 36.38], [2.12, 8.87, 35.26], [0.72, 10.22, 33.97], [0.73, 7.49, 32.86], [0.71, 10.22, 31.64], [-0.65, 8.8, 30.35], [2.14, 8.88, 29.15], [4.93, 8.98, 28.03], [6.32, 7.49, 41.15], [-2.08, 2.04, 40.04], [6.32, 7.5, 38.85], [-0.68, 0.67, 37.58], [4.93, 8.87, 36.38], [-0.68, 0.67, 35.26], [6.32, 10.22, 33.97], [6.32, 7.5, 32.87], [-2.08, 2.04, 31.63], [4.94, 8.83, 30.33], [7.73, 8.82, 29.21], [-6.27, 8.77, 28.07], [0.72, 2.03, 41.15], [0.72, 4.77, 40.04], [0.72, 2.04, 38.85], [2.12, 3.4, 37.58], [-0.68, 3.4, 36.38], [2.12, 3.4, 35.26], [0.72, 4.76, 33.97], [0.72, 2.04, 32.83], [0.68, 4.78, 31.63], [-0.72, 3.44, 30.33], [2.09, 3.38, 29.15], [-3.49, 11.46, 28.06], [3.52, 4.76, 41.15], [3.52, 7.5, 40.04], [3.52, 4.77, 38.85], [4.93, 6.13, 37.58], [2.12, 6.14, 36.38], [4.93, 6.14, 35.26], [3.52, 7.49, 33.97], [3.51, 4.77, 32.86], [3.56, 7.48, 31.63], [2.11, 6.14, 30.39], [5.0, 6.13, 28.67], [-0.51, 14.31, 28.04]], "relaxed_positions_A": [[0.0, 10.24, 6.85], [-2.1, 10.24, 8.06], [0.0, 8.16, 9.22], [0.0, 12.32, 9.22], [-2.1, 14.34, 10.41], [-2.1, 10.24, 10.42], [-4.2, 10.24, 11.63], [4.21, 6.14, 11.66], [-2.11, 8.19, 12.85], [-2.11, 12.29, 12.85], [0.0, 14.34, 14.07], [0.0, 10.24, 14.07], [-2.1, 10.24, 15.28], [-2.1, 14.34, 15.28], [0.0, 8.19, 16.5], [0.0, 12.29, 16.5], [6.31, 6.14, 17.71], [-2.1, 10.24, 17.71], [-4.21, 10.24, 18.92], [4.21, 6.14, 18.92], [-2.1, 8.2, 20.14], [-2.1, 12.28, 20.14], [-0.01, 14.34, 21.33], [-0.0, 10.2, 21.36], [-2.1, 10.24, 22.57], [6.3, 6.14, 22.54], [-4.21, 8.25, 23.75], [4.18, 4.1, 23.87], [-2.02, 14.33, 24.89], [4.65, 6.12, 26.41], [-4.21, 10.24, 6.85], [-6.31, 10.24, 8.06], [-4.2, 8.16, 9.22], [4.21, 4.13, 9.22], [2.1, 6.14, 10.41], [-6.31, 10.24, 10.42], [0.0, 2.05, 11.63], [0.0, 6.14, 11.66], [-6.31, 8.19, 12.85], [2.1, 4.1, 12.85], [4.21, 6.14, 14.07], [-4.21, 10.24, 14.07], [-6.31, 10.24, 15.28], [2.1, 6.14, 15.28], [-4.21, 8.19, 16.5], [4.21, 4.1, 16.5], [2.1, 6.14, 17.71], [2.1, 2.05, 17.71], [0.0, 2.05, 18.92], [0.0, 6.14, 18.92], [-6.31, 8.21, 20.14], [2.1, 4.1, 20.15], [4.19, 6.14, 21.37], [-4.2, 10.29, 21.36], [2.1, 2.08, 22.58], [2.1, 6.14, 22.59], [0.0, 0.06, 23.76], [0.01, 4.1, 23.87], [2.09, 6.14, 24.98], [-0.41, 6.15, 26.39], [4.21, 10.24, 6.85], [2.1, 10.24, 8.06], [4.21, 8.16, 9.22], [-4.2, 4.13, 9.22], [2.1, 14.34, 10.41], [2.1, 10.24, 10.42], [0.0, 10.24, 11.63], [0.0, 14.34, 11.66], [2.1, 8.19, 12.85], [2.1, 12.29, 12.85], [-4.21, 6.14, 14.07], [4.21, 10.24, 14.07], [2.1, 10.24, 15.28], [-6.31, 6.14, 15.28], [4.21, 8.19, 16.5], [4.21, 12.29, 16.5], [2.1, 14.34, 17.71], [2.1, 10.24, 17.71], [0.0, 10.24, 18.92], [0.0, 14.34, 18.92], [2.1, 8.19, 20.15], [2.1, 12.27, 20.14], [-4.2, 6.14, 21.33], [4.21, 10.2, 21.36], [2.1, 10.21, 22.58], [2.1, 14.34, 22.5], [0.02, 8.19, 23.87], [0.0, 12.23, 23.75], [2.1, 14.34, 24.83], [0.11, 14.32, 26.02], [0.0, 2.05, 6.85], [6.31, 10.24, 8.06], [0.0, 16.35, 9.22], [0.0, 4.13, 9.22], [-2.1, 6.14, 10.41], [6.31, 10.24, 10.42], [4.21, 10.24, 11.63], [-4.2, 6.14, 11.66], [6.3, 8.19, 12.85], [-2.11, 4.1, 12.85], [0.0, 6.14, 14.07], [0.0, 2.05, 14.07], [-2.1, 2.05, 15.28], [-2.1, 6.14, 15.28], [8.41, 8.19, 16.5], [0.0, 4.1, 16.5], [-2.1, 6.14, 17.71], [6.31, 10.24, 17.71], [4.21, 10.24, 18.92], [-4.21, 6.14, 18.92], [6.31, 8.2, 20.15], [-2.1, 4.09, 20.15], [0.01, 6.14, 21.37], [-0.0, 2.09, 21.36], [-2.1, 2.05, 22.58], [-2.1, 6.14, 22.54], [4.18, 8.19, 23.88], [4.2, 12.23, 23.76], [-2.19, 6.15, 24.9], [-4.32, 6.16, 26.02], [0.72, 12.96, 41.15], [-7.69, 7.5, 40.04], [0.72, 12.97, 38.85], [-6.29, 6.14, 37.58], [-0.68, 14.33, 36.38], [-6.29, 6.14, 35.25], [0.72, 15.69, 33.97], [0.72, 12.96, 32.82], [0.7, 15.71, 31.65], [-0.78, 14.36, 30.44], [2.12, 14.33, 29.43], [-3.63, 6.16, 28.15], [-4.89, 7.5, 41.15], [-4.89, 10.23, 40.04], [-4.89, 7.5, 38.85], [-3.48, 8.87, 37.58], [-6.29, 8.87, 36.38], [-3.48, 8.87, 35.25], [-4.89, 10.23, 33.97], [-4.89, 7.5, 32.82], [-4.89, 10.24, 31.62], [-6.31, 8.89, 30.36], [-3.49, 8.83, 29.32], [-0.73, 9.02, 28.05], [-2.09, 10.23, 41.15], [-2.08, 12.96, 40.04], [-2.09, 10.24, 38.85], [-0.68, 11.6, 37.58], [-3.48, 11.6, 36.38], [-0.68, 11.6, 35.25], [-2.09, 12.96, 33.97], [-2.08, 10.23, 32.81], [-2.17, 12.99, 31.65], [-3.53, 11.65, 30.33], [-0.68, 11.63, 29.32], [2.1, 11.68, 28.07], [3.52, 10.23, 41.15], [-4.89, 4.77, 40.04], [3.52, 10.24, 38.85], [-3.48, 3.41, 37.58], [2.12, 11.6, 36.38], [-3.48, 3.41, 35.25], [3.52, 12.96, 33.97], [3.53, 10.21, 32.8], [-4.86, 4.75, 31.65], [2.14, 11.57, 30.36], [-3.49, 3.42, 29.23], [-0.69, 3.28, 28.03], [-2.09, 4.77, 41.15], [-2.08, 7.5, 40.04], [-2.09, 4.77, 38.85], [-0.68, 6.14, 37.58], [-3.48, 6.14, 36.38], [-0.68, 6.14, 35.25], [-2.09, 7.5, 33.97], [-2.08, 4.76, 32.86], [-2.0, 7.47, 31.65], [-3.39, 6.09, 30.44], [-0.73, 6.14, 28.62], [2.12, 6.13, 28.15], [0.72, 7.5, 41.15], [0.72, 10.23, 40.04], [0.72, 7.5, 38.85], [2.12, 8.87, 37.58], [-0.68, 8.87, 36.38], [2.12, 8.87, 35.25], [0.72, 10.23, 33.97], [0.74, 7.5, 32.81], [0.72, 10.21, 31.62], [-0.64, 8.8, 30.33], [2.13, 8.88, 29.17], [4.93, 8.98, 28.03], [6.33, 7.5, 41.15], [-2.08, 2.04, 40.04], [6.33, 7.5, 38.85], [-0.68, 0.68, 37.58], [4.93, 8.87, 36.38], [-0.68, 0.68, 35.25], [6.32, 10.23, 33.97], [6.32, 7.51, 32.86], [-2.08, 2.04, 31.6], [4.94, 8.82, 30.32], [7.73, 8.84, 29.23], [-6.27, 8.78, 28.07], [0.72, 2.04, 41.15], [0.72, 4.77, 40.04], [0.72, 2.04, 38.85], [2.12, 3.41, 37.58], [-0.68, 3.41, 36.38], [2.12, 3.41, 35.25], [0.72, 4.77, 33.97], [0.71, 2.05, 32.8], [0.67, 4.8, 31.61], [-0.71, 3.45, 30.32], [2.11, 3.38, 29.17], [-3.44, 11.44, 28.05], [3.52, 4.77, 41.15], [3.52, 7.5, 40.04], [3.52, 4.77, 38.85], [4.93, 6.14, 37.58], [2.12, 6.14, 36.38], [4.93, 6.14, 35.25], [3.52, 7.5, 33.97], [3.5, 4.76, 32.81], [3.57, 7.47, 31.61], [2.12, 6.13, 30.4], [4.97, 6.12, 28.63], [-0.54, 14.3, 28.15]], "largest_force_eV_per_A": 0.031}, "run_times": ["structure search with the learned potential PET-MAD and D3 (228 atoms): 192 s on 16 vCPUs (Intel Xeon).", "r²SCAN+rVV10 potentials and edges of a bulk crystal in our DFT code (6 atoms): 6 s on 16 vCPUs (AMD EPYC).", "HSE06 band edges of a bulk crystal in our DFT code (6 atoms): 10 s on 16 vCPUs (AMD EPYC).", "r²SCAN+rVV10 relaxation of a slab in our DFT code, 3 runs (108 to 228 atoms): 86 to 1,573 s each on 16 vCPUs (Intel Xeon).", "r²SCAN+rVV10 single point of a slab in our DFT code (228 atoms): 515 s on 60 vCPUs (Intel Xeon).", "r²SCAN+rVV10 single point of a slab in our DFT code, 2 runs (108 to 120 atoms): 77 to 694 s each on 16 vCPUs (Intel Xeon)."]}